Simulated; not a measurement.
{"series": "The (111) films of Au (fcc), with N on the upper face", "what_changes": "the thickness", "about": "These values are gathered from the members' own records, and the series may have further members that aren't given here. A pair of members is compared in the methods that have both. The methods disagree on it if two put it in opposite orders, each by more than any stated margin, and it's otherwise too close to tell if one is within that margin. Signs are counted likewise. A percentage is null where the mean size is within the margin. Agreement between methods doesn't show that they're right.", "quantities": [{"quantity": "the ballistic conductance per area along [10-1], in 1/(fΩ m²)", "methods_and_checks": ["Plane-wave DFT in VASP, for perfect, free-standing cuts through the crystal, relaxed in r²SCAN, and scaled to each other method's lattice. The cover has one atom in every 2 repeats of the bare film, or 6.8 per nm². It's perfectly ordered, so it changes the bands but scatters nothing. Its atoms lie 2.9 Å apart, in rows that are 5.1 Å apart and run at 60° to [10-1] and 30° to [1-21]. PBEsol+SOC has spin–orbit coupling. Sizes are nominal. The ballistic conductance counts the open channels at 300 K, and isn't a resistivity. It hasn't been checked against measurements."], "members": [{"member": "0.71 nm, of Au6N", "note": "In r²SCAN the cover is unstable to its molecules at this coverage.", "r²SCAN": 0.494, "PBEsol": 0.541, "RPBE": 0.472, "PBEsol+SOC": 0.525}, {"member": "1.19 nm, of Au10N", "note": "In r²SCAN the cover is unstable to its molecules at this coverage.", "r²SCAN": 0.525, "PBEsol": 0.532, "RPBE": 0.509, "PBEsol+SOC": 0.528}], "agreement": {"margin": 0.03, "all methods": {"on_each_member's_sign": {"agree": 2, "disagree": 0}, "on_each_pair's_order": {"agree": 0, "disagree": 0, "too_close_to_tell": 1}}, "PBEsol against r²SCAN": {"on_each_member's_sign": {"agree": 2, "disagree": 0}, "on_each_pair's_order": {"agree": 0, "disagree": 0, "too_close_to_tell": 1}, "mean_difference": 0.027, "mean_absolute_difference_as_percent_of_the_mean_size": 5.3, "mean_absolute_difference_in_changes_between_members_as_percent_of_their_mean_size": 129.0}, "RPBE against r²SCAN": {"on_each_member's_sign": {"agree": 2, "disagree": 0}, "on_each_pair's_order": {"agree": 1, "disagree": 0}, "mean_difference": -0.019, "mean_absolute_difference_as_percent_of_the_mean_size": 3.7, "mean_absolute_difference_in_changes_between_members_as_percent_of_their_mean_size": 19.4}, "PBEsol+SOC against r²SCAN": {"on_each_member's_sign": {"agree": 2, "disagree": 0}, "on_each_pair's_order": {"agree": 0, "disagree": 0, "too_close_to_tell": 1}, "mean_difference": 0.017, "mean_absolute_difference_as_percent_of_the_mean_size": 3.3, "mean_absolute_difference_in_changes_between_members_as_percent_of_their_mean_size": 90.3}}}, {"quantity": "the ballistic conductance per area along [1-21], in 1/(fΩ m²)", "methods_and_checks": ["Plane-wave DFT in VASP, for perfect, free-standing cuts through the crystal, relaxed in r²SCAN, and scaled to each other method's lattice. The cover has one atom in every 2 repeats of the bare film, or 6.8 per nm². It's perfectly ordered, so it changes the bands but scatters nothing. Its atoms lie 2.9 Å apart, in rows that are 5.1 Å apart and run at 60° to [10-1] and 30° to [1-21]. PBEsol+SOC has spin–orbit coupling. Sizes are nominal. The ballistic conductance counts the open channels at 300 K, and isn't a resistivity. It hasn't been checked against measurements."], "members": [{"member": "0.71 nm, of Au6N", "note": "In r²SCAN the cover is unstable to its molecules at this coverage.", "r²SCAN": 0.576, "PBEsol": 0.625, "RPBE": 0.553, "PBEsol+SOC": 0.585}, {"member": "1.19 nm, of Au10N", "note": "In r²SCAN the cover is unstable to its molecules at this coverage.", "r²SCAN": 0.575, "PBEsol": 0.578, "RPBE": 0.563, "PBEsol+SOC": 0.577}], "agreement": {"margin": 0.03, "all methods": {"on_each_member's_sign": {"agree": 2, "disagree": 0}, "on_each_pair's_order": {"agree": 0, "disagree": 0, "too_close_to_tell": 1}}, "PBEsol against r²SCAN": {"on_each_member's_sign": {"agree": 2, "disagree": 0}, "on_each_pair's_order": {"agree": 0, "disagree": 0, "too_close_to_tell": 1}, "mean_difference": 0.026, "mean_absolute_difference_as_percent_of_the_mean_size": 4.5, "mean_absolute_difference_in_changes_between_members_as_percent_of_their_mean_size": null}, "RPBE against r²SCAN": {"on_each_member's_sign": {"agree": 2, "disagree": 0}, "on_each_pair's_order": {"agree": 0, "disagree": 0, "too_close_to_tell": 1}, "mean_difference": -0.0175, "mean_absolute_difference_as_percent_of_the_mean_size": 3.0, "mean_absolute_difference_in_changes_between_members_as_percent_of_their_mean_size": null}, "PBEsol+SOC against r²SCAN": {"on_each_member's_sign": {"agree": 2, "disagree": 0}, "on_each_pair's_order": {"agree": 0, "disagree": 0, "too_close_to_tell": 1}, "mean_difference": 0.0055, "mean_absolute_difference_as_percent_of_the_mean_size": 1.0, "mean_absolute_difference_in_changes_between_members_as_percent_of_their_mean_size": null}}}, {"quantity": "the adsorption energy over half a molecule, in eV", "methods_and_checks": ["Plane-wave DFT in VASP, for perfect, free-standing cuts through the crystal, relaxed in r²SCAN, and scaled to each other method's lattice. The cover has one atom in every 2 repeats of the bare film, or 6.8 per nm². It's perfectly ordered, so it changes the bands but scatters nothing. Its atoms lie 2.9 Å apart, in rows that are 5.1 Å apart and run at 60° to [10-1] and 30° to [1-21]. PBEsol+SOC has spin–orbit coupling. Sizes are nominal. The ballistic conductance counts the open channels at 300 K, and isn't a resistivity. It hasn't been checked against measurements."], "members": [{"member": "0.71 nm, of Au6N", "note": "In r²SCAN the cover is unstable to its molecules at this coverage.", "r²SCAN": 2.73, "PBEsol": 2.45, "RPBE": 2.91}, {"member": "1.19 nm, of Au10N", "note": "In r²SCAN the cover is unstable to its molecules at this coverage.", "r²SCAN": 2.74, "PBEsol": 2.48, "RPBE": 2.92}], "agreement": {"margin": 0.03, "all methods": {"on_each_member's_sign": {"agree": 2, "disagree": 0}, "on_each_pair's_order": {"agree": 0, "disagree": 0, "too_close_to_tell": 1}}, "PBEsol against r²SCAN": {"on_each_member's_sign": {"agree": 2, "disagree": 0}, "on_each_pair's_order": {"agree": 0, "disagree": 0, "too_close_to_tell": 1}, "mean_difference": -0.27, "mean_absolute_difference_as_percent_of_the_mean_size": 9.9, "mean_absolute_difference_in_changes_between_members_as_percent_of_their_mean_size": null}, "RPBE against r²SCAN": {"on_each_member's_sign": {"agree": 2, "disagree": 0}, "on_each_pair's_order": {"agree": 0, "disagree": 0, "too_close_to_tell": 1}, "mean_difference": 0.18, "mean_absolute_difference_as_percent_of_the_mean_size": 6.6, "mean_absolute_difference_in_changes_between_members_as_percent_of_their_mean_size": null}}}]}